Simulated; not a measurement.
{"formula": "GdCmS3", "space_group": "Pnma", "property": "magnetic ground state among collinear orders", "method": {"name": "r²SCAN", "program": "dft", "known_error": "On compounds of Ce, Yb and the actinides in our tests, it told rightly whether a magnet has a net moment or is an antiferromagnet in 29 of 41, and gave moments to 30 of 43 that have no magnetic order."}, "notes": ["The moments are spins alone, and a site's is that within a sphere whose radius is about 0.4 of its atom's shortest bond.", "The values with spin–orbit coupling rest on a further run, with no atom moved and the spins started along c. All the others leave it out.", "Nearly all the compounds of Cm from which the hull is built are copies of like elements' compounds, so a missing competing phase is likelier than usual.", "The gap in r²SCAN is typically 20 to 30% too narrow, by our tests."], "caution": "Some of these results are doubtful; see the notes after them.", "structure": {"cell": {"a": 7.397, "b": 3.973, "c": 15.368}, "sites": [["Gd", "4c", 0.2338, 0.25, 0.0431], ["Cm", "4c", 0.3573, 0.25, 0.7963], ["S", "4c", 0.1256, 0.25, 0.4339], ["S", "4c", 0.3503, 0.25, 0.2181], ["S", "4c", 0.4888, 0.25, 0.6073]], "relaxed_in": "r²SCAN", "starting_structure": "a guess, made by putting other elements into another crystal's structure, with its cell estimated from like compounds, by learned potentials and a fit to DFT's volumes"}, "values": {"magnetic_order": "antiferromagnetic", "kind_of_order_is_decided_in_this_method": true, "net_moment_μB_per_formula_unit": 0.0, "site_moments_μB": {"Gd": [6.97, -6.97], "Cm": [6.7, -6.7]}, "with_spin_orbit": {"sizes_of_spin_moments_μB": {"Gd": 6.94, "Cm": 6.53}}, "without_it_on_the_same_k_points": {"sizes_of_spin_moments_μB": {"Gd": 6.97, "Cm": 6.7}}, "list_of_orders": [{"order": "the ground state's order (spins opposed in half of the Cm–Cm pairs at 3.97 Å, all at 5.61 Å, all at 6.90 Å, all of the Gd–Gd pairs at 4.20 Å, all at 7.36 Å and none at 7.40 Å)", "energy_meV_per_magnetic_atom": -7.5}, {"order": "spins opposed in half of the Cm–Cm pairs at 3.97 Å, all at 5.61 Å, all at 6.90 Å, half of the Gd–Gd pairs at 4.20 Å, half at 7.36 Å and none at 7.40 Å", "energy_meV_per_magnetic_atom": -6.5}, {"order": "spins opposed in half of the Cm–Cm pairs at 3.97 Å, all at 5.61 Å, all at 6.90 Å, all of the Gd–Gd pairs at 4.20 Å, none at 7.36 Å and none at 7.40 Å", "energy_meV_per_magnetic_atom": -5.9}, {"order": "Cm opposed to Gd", "energy_meV_per_magnetic_atom": -2.6}, {"order": "parallel spins", "energy_meV_per_magnetic_atom": 0}]}, "ground_state": {"method": "r²SCAN", "program": "dft", "energy_above_hull_meV_per_atom": 0}, "notes_on_the_results": {"notes": ["By their coarse meshes of k-points, the list's energies can be several meV off.", "Cm spins are opposed in half of the Cm–Cm pairs at 3.97 Å and in all at 5.61 Å. Gd spins are parallel out to 3.97 Å, and opposed in all of the Gd–Gd pairs at 4.20 Å and in all at 4.61 Å. The spins form (001) layers 1.3 to 2.5 Å apart, two up and two down. The pairs of Cm spins that S bridges at over 140° are Cm–S–Cm at 5.61 Å (157°), all opposed.", "This is the lowest state found from 52 collinear starts. The list's distances and energies, per Gd or Cm atom, are from rougher runs with fewer k-points, on the structure relaxed from parallel spins. With the full k-points, and relaxed only where that promised a gain, this state lies 7.5 meV per Gd or Cm atom below parallel spins. Relaxing this order promised next to no gain, so its structure is the one to which the parallel start relaxed. The list leaves out further states, from −5.9 up."]}}